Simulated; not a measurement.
{"series": "Adsorption of GaEt3 on bixbyite In₂O₃(111)", "what_changes": "how the surface is ended", "about": "These values are gathered from the members' own records, and the series may have further members that aren't given here. A pair of members is compared in the methods that have both. The methods disagree on it if two put it in opposite orders, each by more than any stated margin, and it's otherwise too close to tell if one is within that margin. Signs are counted likewise. A percentage is null where the mean size is within the margin. Agreement between methods doesn't show that they're right.", "quantities": [{"quantity": "adsorption energy, in eV", "methods_and_checks": ["Plane-wave PAW DFT, with one adsorbate in a periodic slab's cell. A learned potential proposed the poses, r²SCAN+rVV10 relaxed the best, and the other functionals took its lowest structure, which they relaxed again on metals and left as it was elsewhere, so another form may be lower in them. Each value is for the lowest structure found in which the adsorbate stays whole, counted from the clean slab and the free adsorbate, and is negative for binding. A member that reacted in every start, or in effect in its lowest structure, is missing. Reactions weren't searched for and no barrier was calculated, so a member with no remark on a lower product may be only metastable too. Members can also differ in their cell, as each one's coverage shows, and unlike surfaces in their slab's thickness and in how fully they're ended."], "members": [{"member": "bare bixbyite In₂O₃(111)", "note": "0.6 per nm²; Ga bonded to the surface's O at 2.01 Å; its class is unchecked against measurements", "r²SCAN+rVV10": -1.88, "rev-vdW-DF2": -1.37, "RPBE-D3": -1.19, "HSE06-D3": -1.93, "ωB97M-V": -1.89}, {"member": "fluorinated bixbyite In₂O₃(111), with 3.4 bridging F per nm²", "note": "0.6 per nm²; Ga bonded to the surface's O at 2.05 Å; the search also met a lower product of a reaction, at -2.15 eV in r²SCAN+rVV10; that product may have a partly filled band, so its energy may depend more than usual on the coverage; its class is unchecked against measurements; its own record has a doubt", "r²SCAN+rVV10": -1.43, "rev-vdW-DF2": -1.02, "RPBE-D3": -0.85, "HSE06-D3": -1.45, "ωB97M-V": -1.4}, {"member": "fluorinated bixbyite In₂O₃(111), with 10.1 F per nm²", "note": "0.6 per nm²; Ga bonded to the surface's F at 1.90 Å; on a denser k-mesh than usual; this state may have a partly filled band, so its energy may depend more than usual on the coverage; the search also met a lower product of a reaction, at -2.01 eV in r²SCAN+rVV10; that product may have a partly filled band, so its energy may depend more than usual on the coverage; its class is unchecked against measurements; its own record has a doubt", "r²SCAN+rVV10": -1.39, "rev-vdW-DF2": -1.46, "RPBE-D3": -1.32}, {"member": "hydroxylated bixbyite In₂O₃(111), with 3.4 bridging OH per nm²", "note": "0.6 per nm²; Ga bonded to the surface's O at 2.05 Å; the search also met a lower product of a reaction, at -1.67 eV in r²SCAN+rVV10; that product may have a partly filled band, so its energy may depend more than usual on the coverage; its class is unchecked against measurements; its own record has a doubt", "r²SCAN+rVV10": -1.66, "rev-vdW-DF2": -1.23, "RPBE-D3": -1.11, "HSE06-D3": -1.72, "ωB97M-V": -1.68}], "agreement": {"margin": 0.05, "all methods": {"on_each_member's_sign": {"agree": 4, "disagree": 0}, "on_each_pair's_order": {"agree": 3, "disagree": 2, "too_close_to_tell": 1}}, "rev-vdW-DF2 against r²SCAN+rVV10": {"on_each_member's_sign": {"agree": 4, "disagree": 0}, "on_each_pair's_order": {"agree": 3, "disagree": 2, "too_close_to_tell": 1}, "mean_difference": 0.32, "mean_absolute_difference_as_percent_of_the_mean_size": 22.3, "mean_absolute_difference_in_changes_between_members_as_percent_of_their_mean_size": 103.5}, "RPBE-D3 against r²SCAN+rVV10": {"on_each_member's_sign": {"agree": 4, "disagree": 0}, "on_each_pair's_order": {"agree": 3, "disagree": 2, "too_close_to_tell": 1}, "mean_difference": 0.472, "mean_absolute_difference_as_percent_of_the_mean_size": 29.7, "mean_absolute_difference_in_changes_between_members_as_percent_of_their_mean_size": 111.2}, "HSE06-D3 against r²SCAN+rVV10": {"on_each_member's_sign": {"agree": 3, "disagree": 0}, "on_each_pair's_order": {"agree": 3, "disagree": 0}, "mean_difference": -0.0433, "mean_absolute_difference_as_percent_of_the_mean_size": 2.6, "mean_absolute_difference_in_changes_between_members_as_percent_of_their_mean_size": 8.9}, "ωB97M-V against r²SCAN+rVV10": {"on_each_member's_sign": {"agree": 3, "disagree": 0}, "on_each_pair's_order": {"agree": 3, "disagree": 0}, "mean_difference": 0.0, "mean_absolute_difference_as_percent_of_the_mean_size": 1.2, "mean_absolute_difference_in_changes_between_members_as_percent_of_their_mean_size": 11.1}}}]}